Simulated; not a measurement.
{"material": "Pm-3m Ni₃Ge(111) on Fm-3m CaF₂(111)", "family": "metals on semiconductors and insulators", "design": {"substrate": "CaF2", "film": "Ni3Ge", "fit": 1}, "method": "One abrupt interface between two stoichiometric slabs in vacuum, at 0 K, with the film strained to the substrate. Indices are on the axes of each space group's standard setting. Each crystal was relaxed beforehand in r²SCAN+rVV10 in VASP. The learned potential PET-MAD ranked its faces and endings, and with D3 chose the arrangement, and but for magnetic metals and some other magnets set the film's thinning and inner displacements and each slab's far face, which DFT holds as they are. r²SCAN+rVV10 in our DFT code (PAW, 480 eV, dipole correction) relaxed up to 6 Å on each side of the interface, and the same atoms of each slab alone, for up to three pairs of endings. The values are those of the pair with the highest work of separation less the cost of its two cuts, which is the potential's less what the bare slabs gain in DFT. Band edges are those of the unstrained bulk crystals in HSE06, plus any spin–orbit shift from r²SCAN in VASP, lined up by the atoms' potentials in each slab's middle, and followed to the interface along any field there.", "check_against_measurements": {"summary": "The barriers were compared with published measurements on 249 pairs, whatever face was measured and with a pair's two barriers related by its measured gap, and were 0.45 eV off for electrons and 0.53 for holes (root mean square), with the largest misses on wide gaps. Their differences between two substrates under one metal beat predicting none, though for electrons only narrowly without the gaps of over 5 eV, but those between two metals on one substrate didn't: they were 0.44 eV off against 0.38, though 70% of those measured at 0.2 eV or more had the right sign. The works were compared with those of 62 pairs, mostly from liquid drops on ceramics or glass and then raised by 28% (the median by which the solid metals' calculated surface energies exceed their liquids' measured surface tensions), and were 0.76 J/m² too high on average, most of all on nitrides, SiC and diamond, and their differences were worse than predicting none (1.04 against 0.54 J/m²). The dipole is unchecked. Where two metals' barriers were calculated to differ by 0.65 eV or more, the measured difference was typically a third of that, so a ranking of metals is the calculation's, and may not hold in real contacts. The 25 electron barriers that were calculated at 0.6 eV or less, with 1.5 eV or more for holes, were 0.5 eV too low on average. About a fifth of the library was added after this comparison: most of its magnets, ordered alloys and semimetals, every crystal of over 24 atoms, and those with Pr, Nd or a noble gas. Eleven electron barriers with those metals, seven of them Cr's, were then 0.77 eV off, or 0.43 without Cr on BN, which was 2.2 eV too low. Three more were stopped unfinished.", "properties": {"electron barrier": {"bar": "missed, with an error in a change of substrate of 0.63 eV, against a bar of 0.40 and 1.31 for predicting no change", "least_change_taken_as_resolved": "0.65 eV"}, "hole barrier": {"bar": "missed, with an error in a change of substrate of 0.80 eV, against a bar of 0.40 and 1.71 for predicting no change", "least_change_taken_as_resolved": "0.8 eV"}}, "failed": {"a barrier's change between two metals on one substrate": "an error of 0.44 eV, against a bar of 0.40 and 0.38 for predicting no change", "work of separation": "an error in a change of 1.04 J/m², against a bar of 0.45 and 0.54 for predicting no change"}}, "known_limit": "Against measurements of liquid metals on crystals with a gap, this method's works of separation did worse than predicting no change. They are those of ideal, clean faces, and can be many times the measured ones, above all on diamond, SiC and nitrides. Our DFT code often warns that a k-mesh, which is shifted off Γ, lacks the crystal's symmetry. For 107 bulk crystals with that warning, the HSE06 gaps were within 0.1 eV of VASP's. Its effect on the slabs is untested.", "warnings": ["Nothing tests how far the two crystals would react in time, or whether this interface could be grown. Other faces, endings or oxygen contents can give very different values."], "substrate": {"formula": "CaF2", "space_group": "Fm-3m", "lattice_lengths_A": [5.427, 5.427, 5.427], "face": "(111)", "cells_in_the_ending": 1, "outer_planes_before_relaxing": "F, Ca at 0.8 Å, F at 1.6 Å", "on_the_relaxed_bare_face": "each element's outermost atom lies at a depth of 0.0 Å for F and 0.8 Å for Ca", "hse06_gap_eV": 9.49, "r2scan_rvv10_gap_without_spin_orbit_coupling_eV": 7.94, "spin_orbit_coupling_included": false, "bare_ionisation_energy_eV": 9.65, "bare_electron_affinity_eV": 0.16}, "film": {"formula": "Ni3Ge", "space_group": "Pm-3m", "lattice_lengths_A": [3.523, 3.523, 3.523], "face": "(111)", "cells_in_the_ending": 1, "outer_planes_before_relaxing": "Ni₃Ge, Ni₃Ge at 2.0 Å", "on_the_relaxed_bare_face": "each element's outermost atom lies at a depth of 0.0 Å for Ge and 0.1 Å for Ni", "note": "The lattice lengths are the unstrained crystal's, and the bare levels the strained film's.", "bare_work_function_eV": 4.98}, "fit": "4 cells of Ni₃Ge(111) on 7 of CaF₂(111), with [01-1] along [2-31], in 89.3 Å² and 222 atoms; the film is strained by +1.9% and +1.9% in the plane and −1.2% along its normal", "values": {"electron_barrier_eV": 3.87, "hole_barrier_eV": 5.62, "work_of_separation_J_per_m2": 0.45, "shortest_distance_across_A": 2.18, "interface_dipole_eV": 0.95}, "standard_errors": {}, "definitions": {"electron_barrier_eV": "The substrate's conduction edge less the Fermi level.", "hole_barrier_eV": "The Fermi level less the substrate's valence edge.", "work_of_separation_J_per_m2": "The energy to part the interface into two relaxed slabs, with the film still strained.", "shortest_distance_across_A": "The shortest distance between an atom of the substrate and one of the film.", "interface_dipole_eV": "How far joining raises the film's levels against the substrate's, from where a common vacuum level puts them."}, "search": ["the learned potential PET-MAD, with D3's dispersion, relaxed 32 placings, and has a work of separation of 0.66 J/m² for this one", "CaF₂ ends, before relaxing and in one cell of its face, in F, Ca at 0.8 Å, F at 1.6 Å", "Ni₃Ge ends, before relaxing and in one cell of its face, in Ni₃Ge, Ni₃Ge at 2.0 Å"], "other_endings": [], "bonding": "shortest distance across 2.18 Å (Ni–F, the film's atom first); contacts within 1.17 times their covalent radii and 0.7 Å of both atoms' shortest: Ge–Ca 1.1 per nm² at 3.25 Å, Ni–Ca 6.7 per nm² at 3.41–3.43 Å", "structure": {"cell_A": [[-1.919, 9.97, 0.0], [-7.675, -6.647, 0.0], [0.0, 0.0, 43.2]], "symbols": "F Ca F F Ca F F Ca F F Ca F F Ca F F Ca F F Ca F F Ca F F Ca F F Ca F F Ca F F Ca F F Ca F F Ca F F Ca F F Ca F F Ca F F Ca F F Ca F F Ca F F Ca F F Ca F F Ca F F Ca F F Ca F F Ca F F Ca F F Ca F F Ca F F Ca F F Ca F F Ca F F Ca F F Ca F F Ca F F Ca F F Ca F F Ca F F Ca F F Ca F F Ca F F Ca F Ni Ni Ni Ge Ni Ni Ni Ge Ni Ni Ni Ge Ni Ni Ni Ge Ni Ni Ni Ge Ni Ni Ni Ge Ni Ni Ni Ge Ni Ni Ni Ge Ni Ni Ni Ge Ni Ni Ni Ge Ni Ni Ni Ge Ni Ni Ni Ge Ni Ni Ni Ge Ni Ni Ni Ge Ni Ni Ni Ge Ni Ni Ni Ge Ni Ni Ni Ge Ni Ni Ni Ge Ni Ni Ni Ge Ni Ni Ni Ge Ni Ni Ni Ge Ni Ni Ni Ge Ni Ni Ni Ge Ni Ni Ni Ge", "substrate_atoms": 126, "positions_from_the_learned_potential_A": [[-5.75, -3.32, 6.77], [-3.84, -2.22, 7.58], [-5.75, -1.11, 8.37], [-3.84, -2.22, 9.91], [-5.76, -1.11, 10.69], [-5.76, -3.32, 11.48], [-5.76, -1.11, 13.05], [-5.76, -3.32, 13.84], [-3.84, -2.22, 14.62], [-5.76, -3.32, 16.19], [-3.84, -2.22, 16.97], [-5.76, -1.11, 17.75], [-3.84, -2.21, 19.35], [-5.75, -1.11, 20.08], [-5.77, -3.31, 20.93], [-5.69, -1.1, 22.52], [-5.77, -3.34, 23.23], [-3.77, -2.28, 24.2], [-7.67, 0.0, 6.77], [-5.75, 1.11, 7.58], [-7.67, 2.22, 8.37], [-5.76, 1.11, 9.91], [-7.68, 2.21, 10.69], [-7.67, -0.0, 11.48], [-7.67, 2.22, 13.05], [-7.67, -0.0, 13.84], [-5.76, 1.11, 14.62], [-7.67, -0.0, 16.19], [-5.76, 1.11, 16.97], [-7.67, 2.22, 17.75], [-5.75, 1.11, 19.35], [-7.67, 2.22, 20.09], [-7.65, -0.01, 20.91], [-7.64, 2.22, 22.47], [-7.7, -0.01, 23.19], [-5.85, 1.08, 24.2], [-3.83, 0.0, 6.77], [-1.92, 1.11, 7.58], [-3.83, 2.22, 8.37], [-1.92, 1.11, 9.91], [-3.84, 2.21, 10.69], [-3.84, -0.0, 11.48], [-3.84, 2.22, 13.05], [-3.84, -0.0, 13.84], [-1.92, 1.11, 14.62], [-3.84, -0.0, 16.19], [-1.92, 1.11, 16.97], [-3.84, 2.22, 17.75], [-1.92, 1.1, 19.35], [-3.84, 2.21, 20.09], [-3.84, 0.0, 20.92], [-3.86, 2.15, 22.52], [-3.84, 0.0, 23.25], [-1.89, 1.21, 24.2], [-5.75, 3.33, 6.77], [-3.84, 4.43, 7.58], [-5.75, 5.54, 8.37], [-3.84, 4.43, 9.91], [-5.76, 5.54, 10.69], [-5.76, 3.32, 11.48], [-5.76, 5.54, 13.05], [-5.76, 3.32, 13.84], [-3.84, 4.43, 14.62], [-5.76, 3.32, 16.19], [-3.84, 4.43, 16.97], [-5.76, 5.54, 17.75], [-3.84, 4.44, 19.35], [-5.76, 5.55, 20.09], [-5.74, 3.33, 20.93], [-5.78, 5.57, 22.48], [-5.76, 3.34, 23.24], [-3.81, 4.42, 23.91], [-9.59, 3.33, 6.77], [-7.67, 4.43, 7.58], [-7.67, -4.43, 8.37], [-7.67, 4.43, 9.91], [-7.68, -4.43, 10.69], [-1.92, 9.97, 11.48], [-7.67, -4.43, 13.05], [0.0, 0.0, 13.84], [-7.67, 4.43, 14.62], [0.0, 0.0, 16.19], [-7.67, 4.43, 16.97], [-7.67, -4.43, 17.75], [-7.67, 4.43, 19.36], [-7.68, -4.44, 20.08], [-1.92, 9.95, 20.93], [-7.69, -4.47, 22.47], [-9.58, 3.31, 23.23], [-7.68, 4.43, 24.05], [-1.91, 3.33, 6.77], [-7.67, -2.22, 7.58], [-1.91, 5.54, 8.37], [-7.67, -2.22, 9.91], [-1.92, 5.54, 10.69], [-1.92, 3.32, 11.48], [-1.92, 5.54, 13.05], [-1.92, 3.32, 13.84], [-7.67, -2.22, 14.62], [-1.92, 3.32, 16.19], [-7.67, -2.22, 16.97], [-1.92, 5.54, 17.75], [-7.68, -2.22, 19.35], [-1.92, 5.54, 20.07], [-1.94, 3.3, 20.91], [-1.92, 5.54, 22.4], [-1.92, 3.35, 23.19], [-7.68, -2.19, 23.9], [-3.83, 6.65, 6.77], [-1.92, 7.75, 7.58], [-1.91, -1.11, 8.37], [-1.92, 7.75, 9.91], [-1.92, -1.11, 10.69], [-3.84, 6.64, 11.48], [-1.92, -1.11, 13.05], [-3.84, 6.65, 13.84], [-1.92, 7.75, 14.62], [-3.84, 6.65, 16.19], [-1.92, 7.75, 16.97], [-1.92, -1.11, 17.75], [-1.91, 7.75, 19.35], [-1.92, -1.1, 20.08], [-3.85, 6.68, 20.91], [-1.96, -1.05, 22.52], [-3.82, 6.63, 23.19], [-1.94, 7.73, 23.91], [-6.22, -3.02, 36.33], [-5.76, 6.12, 36.34], [-4.31, -1.36, 36.34], [-3.84, 7.78, 36.43], [-2.4, 8.05, 34.38], [-2.87, -1.09, 34.38], [-4.32, 6.4, 34.38], [-4.79, -2.74, 34.38], [-3.35, -2.47, 32.38], [-2.88, 6.67, 32.39], [-5.27, -4.14, 32.39], [-4.79, 5.01, 32.38], [-6.24, -3.02, 30.39], [-5.75, 6.13, 30.38], [-4.33, -1.35, 30.38], [-3.83, 7.77, 30.4], [-2.39, 8.04, 28.41], [-2.9, -1.13, 28.38], [-4.36, 6.41, 28.34], [-4.78, -2.74, 28.37], [-3.36, -2.46, 26.25], [-5.77, -1.65, 26.46], [-5.29, -4.12, 26.46], [-4.81, 5.0, 26.41], [-3.35, 5.29, 36.33], [-0.96, 4.46, 36.34], [-1.44, 6.95, 36.34], [-6.71, -0.53, 36.43], [-5.28, -0.26, 34.38], [-7.67, 0.57, 34.38], [-7.2, -1.91, 34.38], [-1.91, 5.56, 34.38], [-8.15, -0.81, 32.38], [-5.75, -1.64, 32.39], [-2.39, 4.17, 32.39], [-7.67, -3.3, 32.38], [-3.36, 5.31, 30.37], [-0.97, 4.43, 30.37], [-1.41, 6.94, 30.37], [-6.71, -0.53, 30.4], [-5.29, -0.21, 28.38], [-7.63, 0.6, 28.35], [-7.2, -1.92, 28.41], [-1.91, 5.56, 28.4], [-8.17, -0.83, 26.44], [-2.86, 6.66, 26.44], [-2.4, 4.2, 26.43], [-7.66, -3.31, 26.41], [-7.18, 1.97, 36.33], [-4.8, 1.14, 36.34], [-5.27, 3.62, 36.34], [-2.88, 2.79, 36.43], [-1.45, 3.06, 34.38], [-3.83, 3.89, 34.38], [-3.36, 1.41, 34.38], [-5.75, 2.24, 34.38], [-4.31, 2.52, 32.38], [-1.92, 1.68, 32.39], [-6.23, 0.85, 32.39], [-3.83, 0.02, 32.38], [-7.18, 1.96, 30.38], [-4.78, 1.14, 30.38], [-5.27, 3.62, 30.39], [-2.87, 2.79, 30.4], [-1.43, 3.03, 28.34], [-3.83, 3.91, 28.41], [-3.3, 1.4, 28.38], [-5.76, 2.23, 28.37], [-4.32, 2.53, 26.46], [-6.7, 3.36, 26.46], [-6.23, 0.85, 26.25], [-3.83, 0.02, 26.49], [-2.39, 0.3, 36.33], [-1.92, 9.45, 36.34], [-0.48, 1.96, 36.34], [-7.67, 4.45, 36.43], [-6.24, 4.72, 34.38], [-6.71, -4.41, 34.38], [-8.15, 3.07, 34.38], [-0.95, 0.58, 34.38], [-7.19, -5.79, 32.38], [-6.71, 3.34, 32.39], [-1.43, -0.81, 32.39], [-8.63, 1.69, 32.38], [-2.4, 0.28, 30.38], [-1.92, 9.43, 30.39], [-0.49, 1.95, 30.38], [-7.67, 4.45, 30.41], [-6.23, 4.73, 28.42], [-6.71, -4.41, 28.42], [-8.15, 3.07, 28.42], [-0.96, 0.58, 28.37], [-7.18, -5.8, 26.45], [-1.92, 1.67, 26.25], [-1.41, -0.82, 26.46], [-8.62, 1.7, 26.41]], "relaxed_positions_A": [[-5.75, -3.32, 6.77], [-3.84, -2.22, 7.58], [-5.75, -1.11, 8.37], [-3.84, -2.22, 9.91], [-5.76, -1.11, 10.69], [-5.76, -3.32, 11.48], [-5.76, -1.11, 13.05], [-5.76, -3.32, 13.84], [-3.84, -2.22, 14.62], [-5.76, -3.32, 16.19], [-3.84, -2.22, 16.97], [-5.76, -1.11, 17.75], [-3.84, -2.22, 19.31], [-5.75, -1.11, 20.1], [-5.78, -3.31, 20.89], [-5.67, -1.09, 22.47], [-5.76, -3.34, 23.22], [-3.77, -2.27, 24.16], [-7.67, 0.0, 6.77], [-5.75, 1.11, 7.58], [-7.67, 2.22, 8.37], [-5.76, 1.11, 9.91], [-7.68, 2.21, 10.69], [-7.67, -0.0, 11.48], [-7.67, 2.22, 13.05], [-7.67, 0.0, 13.84], [-5.76, 1.11, 14.62], [-7.67, 0.0, 16.19], [-5.76, 1.11, 16.97], [-7.67, 2.22, 17.75], [-5.75, 1.11, 19.31], [-7.67, 2.21, 20.1], [-7.65, -0.01, 20.87], [-7.62, 2.21, 22.42], [-7.69, -0.01, 23.19], [-5.84, 1.09, 24.16], [-3.83, 0.0, 6.77], [-1.92, 1.11, 7.58], [-3.83, 2.22, 8.37], [-1.92, 1.11, 9.91], [-3.84, 2.21, 10.69], [-3.84, -0.0, 11.48], [-3.84, 2.22, 13.05], [-3.84, 0.0, 13.84], [-1.92, 1.11, 14.62], [-3.84, 0.0, 16.19], [-1.92, 1.11, 16.97], [-3.84, 2.22, 17.75], [-1.92, 1.11, 19.31], [-3.84, 2.21, 20.1], [-3.84, 0.0, 20.87], [-3.86, 2.13, 22.46], [-3.84, 0.0, 23.26], [-1.89, 1.2, 24.16], [-5.75, 3.33, 6.77], [-3.84, 4.43, 7.58], [-5.75, 5.54, 8.37], [-3.84, 4.43, 9.91], [-5.76, 5.54, 10.69], [-5.76, 3.32, 11.48], [-5.76, 5.54, 13.05], [-5.76, 3.32, 13.84], [-3.84, 4.43, 14.62], [-5.76, 3.32, 16.19], [-3.84, 4.43, 16.97], [-5.76, 5.54, 17.75], [-3.84, 4.44, 19.32], [-5.76, 5.55, 20.1], [-5.74, 3.34, 20.89], [-5.78, 5.59, 22.42], [-5.76, 3.33, 23.22], [-3.84, 4.42, 23.78], [-9.59, 3.33, 6.77], [-7.67, 4.43, 7.58], [-7.67, -4.43, 8.37], [-7.67, 4.43, 9.91], [-7.68, -4.43, 10.69], [-1.92, 9.97, 11.48], [-7.67, -4.43, 13.05], [0.0, 0.0, 13.84], [-7.67, 4.43, 14.62], [0.0, 0.0, 16.19], [-7.67, 4.43, 16.97], [-7.67, -4.43, 17.75], [-7.67, 4.43, 19.32], [-7.68, -4.44, 20.1], [-1.92, 9.95, 20.89], [-7.71, -4.48, 22.42], [-9.58, 3.33, 23.22], [-7.68, 4.43, 23.94], [-1.91, 3.33, 6.77], [-7.67, -2.22, 7.58], [-1.91, 5.54, 8.37], [-7.67, -2.22, 9.91], [-1.92, 5.54, 10.69], [-1.92, 3.32, 11.48], [-1.92, 5.54, 13.05], [-1.92, 3.32, 13.84], [-7.67, -2.22, 14.62], [-1.92, 3.32, 16.19], [-7.67, -2.22, 16.97], [-1.92, 5.54, 17.75], [-7.68, -2.22, 19.31], [-1.92, 5.54, 20.08], [-1.94, 3.31, 20.87], [-1.92, 5.54, 22.37], [-1.92, 3.35, 23.19], [-7.66, -2.21, 23.78], [-3.83, 6.65, 6.77], [-1.92, 7.75, 7.58], [-1.91, -1.11, 8.37], [-1.92, 7.75, 9.91], [-1.92, -1.11, 10.69], [-3.84, 6.64, 11.48], [-1.92, -1.11, 13.05], [-3.84, 6.65, 13.84], [-1.92, 7.75, 14.62], [-3.84, 6.65, 16.19], [-1.92, 7.75, 16.97], [-1.92, -1.11, 17.75], [-1.91, 7.75, 19.31], [-1.92, -1.1, 20.1], [-3.84, 6.67, 20.87], [-1.98, -1.04, 22.46], [-3.81, 6.64, 23.19], [-1.93, 7.77, 23.78], [-6.23, -3.03, 36.38], [-5.76, 6.12, 36.39], [-4.32, -1.37, 36.39], [-3.84, 7.77, 36.48], [-2.41, 8.04, 34.43], [-2.87, -1.1, 34.43], [-4.32, 6.39, 34.43], [-4.79, -2.75, 34.43], [-3.36, -2.48, 32.44], [-2.88, 6.66, 32.44], [-5.27, -4.14, 32.44], [-4.8, 5.0, 32.43], [-6.23, -3.03, 30.44], [-5.76, 6.12, 30.43], [-4.33, -1.36, 30.41], [-3.84, 7.77, 30.45], [-2.41, 8.04, 28.46], [-2.9, -1.14, 28.41], [-4.37, 6.4, 28.38], [-4.79, -2.75, 28.41], [-3.33, -2.47, 26.28], [-5.77, -1.66, 26.49], [-5.27, -4.14, 26.51], [-4.79, 4.99, 26.43], [-3.35, 5.28, 36.38], [-0.96, 4.45, 36.39], [-1.44, 6.94, 36.39], [-6.72, -0.54, 36.48], [-5.28, -0.27, 34.43], [-7.67, 0.56, 34.43], [-7.2, -1.92, 34.43], [-1.91, 5.56, 34.43], [-8.15, -0.81, 32.44], [-5.76, -1.65, 32.44], [-2.4, 4.17, 32.44], [-7.67, -3.31, 32.43], [-3.36, 5.31, 30.41], [-0.98, 4.43, 30.41], [-1.4, 6.93, 30.41], [-6.71, -0.53, 30.44], [-5.3, -0.21, 28.41], [-7.63, 0.61, 28.38], [-7.2, -1.91, 28.46], [-1.92, 5.56, 28.44], [-8.17, -0.82, 26.48], [-2.85, 6.66, 26.48], [-2.39, 4.2, 26.48], [-7.65, -3.29, 26.43], [-7.19, 1.96, 36.38], [-4.8, 1.13, 36.39], [-5.27, 3.62, 36.39], [-2.88, 2.78, 36.48], [-1.45, 3.06, 34.43], [-3.83, 3.89, 34.43], [-3.36, 1.41, 34.43], [-5.75, 2.23, 34.43], [-4.32, 2.51, 32.44], [-1.92, 1.67, 32.44], [-6.23, 0.84, 32.44], [-3.84, 0.02, 32.43], [-7.18, 1.95, 30.43], [-4.78, 1.14, 30.41], [-5.27, 3.62, 30.44], [-2.87, 2.79, 30.44], [-1.42, 3.01, 28.38], [-3.82, 3.89, 28.46], [-3.3, 1.4, 28.41], [-5.76, 2.23, 28.41], [-4.32, 2.54, 26.49], [-6.72, 3.36, 26.5], [-6.24, 0.84, 26.28], [-3.83, 0.02, 26.51], [-2.39, 0.3, 36.38], [-1.92, 9.44, 36.39], [-0.48, 1.96, 36.39], [-7.68, 4.45, 36.48], [-6.24, 4.72, 34.43], [-6.71, -4.42, 34.43], [-8.16, 3.07, 34.43], [-0.96, 0.57, 34.43], [-7.19, -5.8, 32.44], [-6.72, 3.34, 32.44], [-1.44, -0.82, 32.44], [-8.63, 1.68, 32.43], [-2.39, 0.27, 30.41], [-1.92, 9.43, 30.44], [-0.49, 1.95, 30.43], [-7.67, 4.45, 30.45], [-6.24, 4.72, 28.46], [-6.7, -4.41, 28.46], [-8.16, 3.07, 28.46], [-0.95, 0.58, 28.41], [-7.18, -5.78, 26.5], [-1.93, 1.69, 26.29], [-1.4, -0.81, 26.5], [-8.65, 1.69, 26.43]], "largest_force_eV_per_A": 0.044}, "run_times": ["structure search with the learned potential PET-MAD and D3 (222 atoms): 324 s on 16 vCPUs (AMD EPYC).", "r²SCAN+rVV10 potentials and edges of a bulk crystal in our DFT code (3 atoms): 9 s on 16 vCPUs (Intel Xeon).", "HSE06 band edges of a bulk crystal in our DFT code (3 atoms): 5 s on 16 vCPUs (Intel Xeon).", "r²SCAN+rVV10 relaxation of a slab in our DFT code, 3 runs (96 to 222 atoms): 48 to 800 s each on 16 vCPUs (AMD EPYC, Intel Xeon).", "r²SCAN+rVV10 single point of a slab in our DFT code (222 atoms): 347 s on 60 vCPUs (Intel Xeon).", "r²SCAN+rVV10 single point of a slab in our DFT code, 2 runs (96 to 126 atoms): 75 to 122 s each on 16 vCPUs (AMD EPYC)."]}